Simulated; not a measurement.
{"formula": "Na3Pm2(BO3)3", "space_group": "Amm2", "property": "band gap", "method": {"name": "HSE06, without phonons or spin–orbit coupling", "program": "our DFT code", "known_error": "In our tests on crystals other than halides to which it gave 4 to 6 eV, HSE06 missed 14 measured band gaps by 0.4 eV on average, nearly always too narrow, and 28 edges of absorption by as much, either way."}, "notes": ["Real 4f levels can lie within the gap, and absorb light below it.", "The remaining notes are on the crystal's structure and ground state.", "Pm is calculated as trivalent, with its 4f electrons held in the core, so their moment and levels are left out. Its PAW file is pslibrary's, regenerated with an added f projector that was set by agreement with VASP."], "values": {"band_gap_eV": 5.52, "gap_type": "direct", "valence_top_at": "Γ", "conduction_bottom_at": "Γ", "least_direct_gap_eV": 5.52}, "structure": {"cell": {"a": 5.088, "b": 11.164, "c": 7.027}, "sites": [["Na", "2a", 0, 0, 0], ["Na", "2a", 0, 0, 0.4306], ["Na", "2b", 0.5, 0, 0.6807], ["Pm", "4e", 0.5, 0.2112, 0.3116], ["B", "2b", 0.5, 0, 0.089], ["B", "4d", 0, 0.2187, 0.6357], ["O", "2b", 0.5, 0, 0.2867], ["O", "4d", 0, 0.169, 0.2163], ["O", "4e", 0.5, 0.1066, 0.994], ["O", "8f", 0.2356, 0.1613, 0.6024]], "relaxed_in": "r²SCAN", "starting_structure": "a guess, made by putting other elements into another crystal's structure, and relaxing or resizing it with learned potentials"}, "ground_state": {"method": "r²SCAN", "program": "our DFT code", "energy_above_hull_meV_per_atom": 0, "band_gap_eV": 4.49, "magnetic_order_without_4f_moments": "none"}, "run_times": {"this_property": ["Our DFT code, HSE06 single point with band energies (17 atoms, 36 k-points, bands at 4 k-points): 59 s on 16 vCPUs (Intel Xeon)."]}}